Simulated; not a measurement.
{"property": "how strain changes a point defect's energies", "host": "α-Al2O3", "formula": "Al2O3", "defect": "Sb on a site of Al", "symbol": "Sb_Al", "method": "Plane-wave PAW DFT, in a supercell of 190 sites with one k-point away from Γ, Gaussian smearing of 0.01 eV and no symmetry, at 0 K and without vibrations, dispersion or spin–orbit coupling. Each charge starts from its own lowest site, structure and spin, which a search of many sites, rebonded shapes and random moves had found in r²SCAN and HSE06, without strain. HSE06 relaxed the atoms to 0.005 eV/Å without strain, and to 0.01 at each strain of the series. DD-r²SCAN and r²SCAN each moved the atoms again, without strain. Each method has its own lattice and elastic constants, and its cutoff's middle is 510 eV in HSE06, 570 eV in DD-r²SCAN and 570 eV in r²SCAN. DD-r²SCAN is a dielectric-dependent global hybrid on r²SCAN, whose 32.2% of exact exchange is the inverse of r²SCAN's optical permittivity. G₀W₀ gives only the slope of the host's gap, on r²SCAN's orbitals and lattice and among 4×4×4 k-points. Each relaxed cell was searched for lower electronic states, with an open shell's net spin held. A strained one starts from the unstrained structure and magnetic order, so another form may come lower under strain. Dipoles come from the stress less the perfect supercell's, averaged over the defect's own symmetry. Charged formation energies have Kumagai and Oba's correction, with r²SCAN's static permittivity and its slope in the strain. Their dipoles take the band edge's own slope, in place of the program's estimated offset.", "known_error": "Against measurements, and as a share of their mean size, HSE06 missed the volumes of 12 dopants in Si, Ge, GaAs and diamond by 20% on average, the pressure shifts of 16 levels in Si, Ge, GaAs and InP by 19%, and the traceless dipoles of 6 defects in Si and diamond by 26%, with every clear sign right. Most of those levels' shifts are largely the band's own. No other host was checked, and so no oxide or nitride.", "definitions": "Strain and stress are positive in tension. The conventional cell's a lies along x and its b in the plane of x and y, and tensors are listed as xx, yy, zz, yz, xz and xy. The elastic dipole is minus the formation energy's slope in the strain, with the atoms' chemical potentials fixed. The relaxation volume is that energy's slope in the pressure, where 1 Å³ is 6.24 meV/GPa. It's the crystal's change of volume at a fixed number of sites. An atom's listed neighbours are only its nearest, and may leave out bonds that are over about a tenth longer. A charged defect's values depend on where its electrons go, and have the Fermi level tied to the valence band's top unless they name the conduction band. Where a strain splits either edge, dipoles and slopes take its mean, while the series takes the highest valence state and the lowest conduction one. Under biaxial strain the crystal is a film on the named plane with a free face, and under uniaxial stress a bar along the named direction with free sides, both by linear elasticity. The values hold only for the printed form and its copies under the host's symmetry. Any form on an unlike site or along an unlike bond wasn't strained, though it can lie close in energy and have slopes of the other sign.", "notes": ["By the search it can also take the charge -4 and -2, at which it wasn't strained.", "All the methods share a supercell and k-point that needn't have the host's symmetry. Where an unpaired electron has nearly equal orbitals to choose from, that can pick one or turn the dipole."], "host_crystal": {"space_group": "R-3c", "a_b_c_Å": {"HSE06": [4.753, 4.753, 12.98], "DD-r²SCAN": [4.719, 4.719, 12.89], "r²SCAN": [4.759, 4.759, 12.996]}, "volume_per_atom_Å3": {"HSE06": 8.46, "DD-r²SCAN": 8.29, "r²SCAN": 8.5}, "bulk_modulus_GPa": {"HSE06": 258, "DD-r²SCAN": 277, "r²SCAN": 255}, "elastic_constants_in_HSE06_GPa": {"C11": 500, "C12": 166, "C13": 121, "C14": 21, "C24": -21, "C33": 503, "C44": 150, "C56": 21, "C66": 167}, "band_gap_eV": {"HSE06": 8.17, "DD-r²SCAN": 10.51, "r²SCAN": 7.15}, "gap_under_pressure_meV_per_GPa": {"HSE06": 51.3, "DD-r²SCAN": 50.2, "r²SCAN": 49.6, "G₀W₀": 56.8}, "dipole_to_add_per_unit_charge_for_the_conduction_band_in_HSE06_eV": [17.6, 17.6, 5.3, 0.0, 0.0, 0.0]}, "states": [{"charge": 2, "net_spin_μB": 0, "structure_in_HSE06": {"point_group_within_0.1_Å": "3", "in_words": "One Sb has 6 O at 1.92 to 1.99 Å, and lies on a site of Al, which in the perfect crystal has 6 neighbours at a mean 1.91 Å.", "nearest_atoms_Å": ["Sb 0.00 0.00 0.00", "O -0.78 1.52 0.86", "O -0.93 -1.44 0.86", "O 1.71 -0.08 0.86", "O 0.78 -1.26 -1.33", "O -1.48 -0.04 -1.33", "O 0.71 1.30 -1.33"]}, "Bader_charges_and_volumes_in_HSE06": "Sb +3.14 e and 8.3 Å³; the perfect host's Al +2.59 e and 3.1 Å³; the perfect host's O -1.72 e and 12.0 Å³", "elastic_dipole_eV": {"HSE06": [9.7, 9.7, 24.8, 0.0, 0.0, 0.0], "DD-r²SCAN": [10.0, 10.0, 25.5, 0.0, 0.0, 0.0], "r²SCAN": [10.2, 10.2, 25.4, 0.0, 0.0, 0.0]}, "relaxation_volume_Å3": {"HSE06": 9.4, "DD-r²SCAN": 9.0, "r²SCAN": 9.8}, "relaxation_volume_with_the_Fermi_level_at_the_conduction_band_Å3": {"HSE06": 25.8, "DD-r²SCAN": 25.1, "r²SCAN": 25.7}, "slopes_of_the_formation_energy": {"meV_per_%_of_biaxial_strain": {"(0 0 1)": {"HSE06": -75, "DD-r²SCAN": -76, "r²SCAN": -84}}, "meV_per_%_of_strain_under_uniaxial_stress": {"[1 0 0]": {"HSE06": -26, "DD-r²SCAN": -27, "r²SCAN": -30}}}}, {"charge": 0, "net_spin_μB": 0, "structure_in_HSE06": {"point_group_within_0.1_Å": "3", "in_words": "One Sb has 6 O at 2.12 to 2.24 Å, and lies 0.28 Å from a site of Al, which in the perfect crystal has 6 neighbours at a mean 1.91 Å. The host's other largest moves are O by 0.39 Å, O by 0.39 Å and O by 0.39 Å.", "nearest_atoms_Å": ["Sb 0.00 0.00 0.00", "O -1.11 1.71 -0.57", "O 2.04 0.11 -0.57", "O -0.92 -1.82 -0.57", "O 0.72 -1.33 1.65", "O 0.80 1.29 1.65", "O -1.51 0.05 1.65"]}, "Bader_charges_and_volumes_in_HSE06": "Sb +2.08 e and 12.6 Å³", "elastic_dipole_eV": {"HSE06": [27.6, 27.6, 14.2, 0.0, 0.0, 0.0], "DD-r²SCAN": [29.3, 29.3, 13.8, 0.0, 0.0, 0.0], "r²SCAN": [27.8, 27.8, 14.5, 0.0, 0.0, 0.0]}, "relaxation_volume_Å3": {"HSE06": 14.2, "DD-r²SCAN": 13.8, "r²SCAN": 14.5}, "slopes_of_the_formation_energy": {"meV_per_%_of_biaxial_strain": {"(0 0 1)": {"HSE06": -484, "DD-r²SCAN": -519, "r²SCAN": -487}}, "meV_per_%_of_strain_under_uniaxial_stress": {"[1 0 0]": {"HSE06": -170, "DD-r²SCAN": -183, "r²SCAN": -172}}}}, {"charge": -1, "net_spin_μB": 1, "structure_in_HSE06": {"point_group_within_0.04_Å": "3", "in_words": "One Sb has 3 O at 2.08 Å, and lies 0.62 Å from a site of Al, which in the perfect crystal has 6 neighbours at a mean 1.91 Å. The host's other largest moves are O by 0.42 Å, O by 0.42 Å and O by 0.42 Å. The largest moments, in μB, are 0.53 on Sb.", "nearest_atoms_Å": ["Sb 0.00 0.00 0.00", "O -1.12 -1.73 0.23", "O 2.06 -0.11 0.23", "O -0.94 1.84 0.23"]}, "Bader_charges_and_volumes_in_HSE06": "Sb +1.45 e and 15.0 Å³", "elastic_dipole_eV": {"HSE06": [36.5, 36.5, 16.1, 0.0, 0.0, 0.0], "DD-r²SCAN": [38.7, 38.7, 17.4, 0.0, 0.0, 0.0], "r²SCAN": [36.6, 36.6, 16.1, 0.0, 0.0, 0.0]}, "relaxation_volume_Å3": {"HSE06": 18.2, "DD-r²SCAN": 18.0, "r²SCAN": 18.4}, "relaxation_volume_with_the_Fermi_level_at_the_conduction_band_Å3": {"HSE06": 10.0, "DD-r²SCAN": 10.0, "r²SCAN": 10.5}, "slopes_of_the_formation_energy": {"meV_per_%_of_biaxial_strain": {"(0 0 1)": {"HSE06": -653, "DD-r²SCAN": -690, "r²SCAN": -657}}, "meV_per_%_of_strain_under_uniaxial_stress": {"[1 0 0]": {"HSE06": -229, "DD-r²SCAN": -243, "r²SCAN": -232}}}}], "levels": [{"transition": "(+2/0)", "above_the_valence_band_eV": {"HSE06": 4.23, "DD-r²SCAN": 5.55, "r²SCAN": 3.4}, "growth_of_its_distance_from_the_valence_band_meV_per_GPa": {"HSE06": 15, "DD-r²SCAN": 15, "r²SCAN": 15}, "growth_of_its_distance_from_the_conduction_band_meV_per_GPa": {"HSE06": 36, "DD-r²SCAN": 35, "r²SCAN": 35}}, {"transition": "(0/-1)", "above_the_valence_band_eV": {"HSE06": 6.82, "DD-r²SCAN": 7.99, "r²SCAN": 6.02}, "growth_of_its_distance_from_the_valence_band_meV_per_GPa": {"HSE06": 25, "DD-r²SCAN": 26, "r²SCAN": 25}, "growth_of_its_distance_from_the_conduction_band_meV_per_GPa": {"HSE06": 27, "DD-r²SCAN": 24, "r²SCAN": 25}}], "agreement_of_the_methods": "Each of the defect's volumes and slopes has 3 methods. Of the 15 that aren't close to zero, they agree on every sign, and their range is a median 6% of the largest size. They agree on the order of the charges' volumes.", "series_in_HSE06": {"hydrostatic_pressure": {"volume_change_%": [-1.5, 0.0, 1.5], "pressure_GPa": [3.99, 0.0, -3.74], "band_gap_eV": [8.369, 8.17, 7.973], "charge_+2": {"change_in_formation_energy_meV": [232, 0, -223], "the_same_at_the_conduction_band_meV": [629, 0, -617], "mean_distance_from_Sb_to_its_6_nearest_O_Å": [1.949, 1.956, 1.962]}, "charge_0": {"change_in_formation_energy_meV": [346, 0, -340], "mean_distance_from_Sb_to_its_6_nearest_O_Å": [2.167, 2.176, 2.184]}, "charge_-1": {"change_in_formation_energy_meV": [441, 0, -433], "mean_distance_from_Sb_to_its_3_nearest_O_Å": [2.072, 2.081, 2.089]}, "(+2/0)_above_the_valence_band_eV": [4.284, 4.227, 4.169], "(0/-1)_above_the_valence_band_eV": [6.917, 6.822, 6.728]}, "biaxial_strain_on_(0 0 1)": {"strain_%": [-2.0, -1.0, 0.0, 1.0, 2.0], "stress_GPa": [-13.01, -6.29, 0.0, 5.88, 11.37], "volume_change_per_unit_strain": 1.52, "band_gap_eV": [8.594, 8.408, 8.17, 7.843, 7.519], "rise_of_the_valence_top_beyond_its_mean_slope_meV": [222, 88, 0, -2, -6], "charge_+2": {"change_in_formation_energy_meV": [608, 254, 0, -74, -145], "the_same_at_the_conduction_band_meV": [1456, 730, 0, -728, -1447], "mean_distance_from_Sb_to_its_6_nearest_O_Å": [1.941, 1.949, 1.956, 1.962, 1.97]}, "charge_0": {"change_in_formation_energy_meV": [999, 492, 0, -476, -936], "mean_distance_from_Sb_to_its_6_nearest_O_Å": [2.159, 2.167, 2.176, 2.185, 2.193]}, "charge_-1": {"change_in_formation_energy_meV": [1101, 569, 0, -646, -1279], "mean_distance_from_Sb_to_its_3_nearest_O_Å": [2.056, 2.068, 2.081, 2.093, 2.105]}, "(+2/0)_above_the_valence_band_eV": [4.423, 4.346, 4.227, 4.026, 3.832], "(0/-1)_above_the_valence_band_eV": [6.924, 6.899, 6.822, 6.652, 6.48]}, "uniaxial_stress_along_[1 0 0]": {"strain_%": [-1.0, 0.0, 1.0], "stress_GPa": [-4.3, 0.0, 4.23], "volume_change_per_unit_strain": 0.53, "band_gap_eV": [8.242, 8.17, 8.053], "rise_of_the_valence_top_beyond_its_mean_slope_meV": [40, 0, 0], "charge_+2": {"change_in_formation_energy_meV": [107, 0, -26], "the_same_at_the_conduction_band_meV": [251, 0, -260], "mean_distance_from_Sb_to_its_6_nearest_O_Å": [1.953, 1.956, 1.958]}, "charge_0": {"change_in_formation_energy_meV": [168, 0, -171], "mean_distance_from_Sb_to_its_6_nearest_O_Å": [2.173, 2.176, 2.179]}, "charge_-1": {"change_in_formation_energy_meV": [186, 0, -231], "mean_distance_from_Sb_to_its_3_nearest_O_Å": [2.076, 2.081, 2.085]}, "(+2/0)_above_the_valence_band_eV": [4.258, 4.227, 4.155], "(0/-1)_above_the_valence_band_eV": [6.84, 6.822, 6.762]}}, "run_times": ["HSE06 relaxation and search for lower states of the perfect supercell, in the DFT code (190 atoms): 35 s on one H200.", "HSE06 relaxation and search for lower states, in the DFT code, 3 runs (190 atoms): 25 to 38 s each on one H100.", "HSE06 relaxations and searches for lower states under strain of the perfect supercell, in the DFT code (190 atoms): 43 s on one H100.", "HSE06 relaxations and searches for lower states under strain of the perfect supercell, in the DFT code, 2 runs (190 atoms): 41 to 74 s each on one H200.", "HSE06 relaxations and searches for lower states under strain, in the DFT code, 3 runs (190 atoms): 152 to 200 s each on one H100.", "DD-r²SCAN relaxation and search for lower states of the perfect supercell, in the DFT code (190 atoms): 36 s on one H200.", "DD-r²SCAN relaxation and search for lower states, in the DFT code, 3 runs (190 atoms): 34 to 42 s each on one H100.", "r²SCAN relaxation and search for lower states of the perfect supercell, in the DFT code (190 atoms): 118 s on 8 vCPUs (AMD EPYC).", "r²SCAN relaxation and search for lower states, in the DFT code, 3 runs (190 atoms): 154 to 307 s each on 8 vCPUs (AMD EPYC, Intel Xeon)."]}